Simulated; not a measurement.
{"property": "nucleation of a metal on a surface: a small cluster, flat against heaped", "metal": "Ru", "atoms": 5, "substrate": "Ir(111)", "series": ["Ru clusters on Ir(111), by the number of atoms", "Clusters of 5 atoms on Ir(111), by the metal", "Clusters of 5 Ru atoms, by the substrate"], "slab": "The slab was cut from the bulk crystal, and its lowest 32 atoms are held. Its cell has 64 atoms.", "method": "Plane-wave PAW DFT, with a dipole correction, a 3×3 k-mesh and 0.15 eV of Gaussian smearing, from which the energies are extrapolated to none. r²SCAN+rVV10 (cutoff 570 eV) chose the structures. RPBE (420 eV) and PBEsol (420 eV) relaxed those again wherever they give a value, with no wider search. Each of these has its own lattice constant. In the DFT code each final energy had a search for lower electronic states with collinear spins, which doesn't try every magnetic order. There is no spin–orbit, zero-point or thermal term, and no vibrations were calculated. The free atom is in each method's lowest state, which needn't be the real atom's.", "search": "The learned potentials PET-MAD-S v1.6.0 and PET-OMat-S v1.0.0 (with D3) relaxed 200 random, grown and altered starts, and any that split or came within 4.3 Å of its periodic image was dropped. r²SCAN+rVV10 at 450 eV on a 2×2 k-mesh shifted off Γ began to relax 22 of their low structures, and went on with 4, of which 3 had the full settings. A potential also chose some of the relaxations' steps, but every structure here ends on DFT's own forces (at most 0.06 eV/Å, or 0.08 in the other relaxed methods).", "definitions": "A cluster is heaped if an atom sits on top of others, or stands over 1.2 Å above one and clearly further from the slab, so an upright one counts. Any other is called flat, and can be tilted, puckered or even three-dimensional. Either may be a saddle. One under which a bond of the slab has parted counts apart, as reacted. Reactions, alloying and defects weren't searched for. But for their difference, the energies are of the lower of flat and heaped, and a positive binding is a gain.", "known_errors": "This method missed our own marks against measurements. In r²SCAN+rVV10, dimers' binding on metals had a median error of 47% (0.09 eV; always guessing the measured median gives 34%), too strong in 6 of 14, with the right sign in 10 of 11 changes over 0.1 eV. Lone atoms' binding, nearly all on metals, had a median error of 26% (0.53 eV; always guessing the measured median gives 15%), too strong in 21 of 26, with the right sign in 48 of 62 changes over 0.1 eV. Whether the flat cluster of six is the lower gave the observed wetting in 50 of 59 pairs, and wrongly said 'wets' in 9 and 'does not wet' in 0, while guessing that metals alone are wetted gets 50. No nitride, silica or passivated face was among these. A search of twice the effort from another seed, on 25 random pairs of this sort, ended over 0.1 eV lower for 8 of 129 structures and as much higher for 1 (by at most 1.2 eV, or 11% of that one's binding against free atoms). It found 6 forms that the first hadn't, and missed 3. With a denser mesh (and a metal one layer thicker) or a wider sheet, the binding per atom of 12 clusters of four against free atoms moved by at most 0.09 eV (2%). Heaped less flat moved by at most 0.11 eV (10% of its mean size), but for one case whose new search missed the lowest heap, by 2.0 eV.", "energies_eV": {"heaped less flat, for the whole cluster (positive if flat is lower)": {"r²SCAN+rVV10": 0.74, "RPBE": 0.28, "PBEsol": 0.49}, "binding per atom, against lone adatoms": {"r²SCAN+rVV10": 0.59, "RPBE": 0.62, "PBEsol": 0.82}, "binding of the last atom, against a lone adatom": {"r²SCAN+rVV10": 0.92, "RPBE": 0.8, "PBEsol": 1.08}, "energy per atom over the bulk metal": {"r²SCAN+rVV10": 1.13, "RPBE": 1.06, "PBEsol": 1.27}, "binding per atom, against free atoms": {"r²SCAN+rVV10": 5.54, "RPBE": 4.92, "PBEsol": 6.5}, "binding against two clusters, of 3 and 2 atoms": {"r²SCAN+rVV10": 1.34, "RPBE": 1.11, "PBEsol": 1.39}}, "agreement_on_the_sign": {"heaped less flat, for the whole cluster (positive if flat is lower)": "all 3 methods agree", "binding per atom, against lone adatoms": "all 3 methods agree"}, "structures_in_r²SCAN+rVV10": {"surface_cell_ang": [[10.84, 0.0], [5.42, 9.39]], "flat": {"shape": "planar", "raised_atoms": 0, "distances_between_neighbours_ang": [2.54, 2.54, 2.55, 2.55, 2.56, 2.56, 2.58], "each_atom's_nearest_in_the_slab_ang": ["Ir 2.53, Ir 2.54, Ir 2.69", "Ir 2.54, Ir 2.60, Ir 2.60", "Ir 2.55, Ir 2.60, Ir 2.63", "Ir 2.55, Ir 2.60, Ir 2.63", "Ir 2.53, Ir 2.54, Ir 2.69"], "heights_over_the_clean_slab's_highest_atom_but_H_ang": [2.1, 2.07, 2.1, 2.1, 2.1], "largest_move_of_a_slab_atom_but_H_ang": 0.11, "bader_charge_e": 0.8, "atoms'_Hirshfeld_moments_muB": [-1.8, 0.0, -1.4, 1.4, 1.8], "moment_of_the_cell_muB": 0.0, "work_function_eV": 4.37, "binding_within_the_cluster_lifted_off_and_frozen_eV": 12.33, "binding_of_that_frozen_cluster_to_the_slab_eV": 15.35, "distance_to_its_periodic_image_ang": 5.7, "atoms_from_its_middle_ang": ["Ru 2.56 -0.89 0.01", "Ru 0.00 -0.87 -0.02", "Ru 1.29 1.32 0.01", "Ru -1.29 1.32 0.01", "Ru -2.56 -0.89 0.01"], "nearest_slab_atoms_ang": ["Ir 2.77 0.62 -2.01", "Ir -2.77 0.62 -2.01", "Ir 0.00 0.62 -2.08", "Ir 1.36 -1.83 -2.02", "Ir -1.36 -1.83 -2.02", "Ir 1.37 2.97 -2.04", "Ir -1.37 2.97 -2.04", "Ir 4.07 -1.76 -2.05", "Ir -4.07 -1.76 -2.05"]}, "heaped": {"shape": "three-dimensional", "raised_atoms": 1, "distances_between_neighbours_ang": [2.39, 2.4, 2.44, 2.44, 2.5, 2.5, 2.5, 2.5], "each_atom's_nearest_in_the_slab_ang": ["Ir 2.49, Ir 2.62, Ir 2.77", "Ir 2.50, Ir 2.63, Ir 2.78", "Ir 2.50, Ir 2.63, Ir 2.78", "Ir 2.49, Ir 2.62, Ir 2.77", "Ir 4.23"], "heights_over_the_clean_slab's_highest_atom_but_H_ang": [2.09, 2.13, 2.13, 2.09, 3.93], "largest_move_of_a_slab_atom_but_H_ang": 0.09, "bader_charge_e": 0.83, "atoms'_Hirshfeld_moments_muB": [0.7, 0.7, 0.7, 0.7, -0.1], "moment_of_the_cell_muB": 3.0, "work_function_eV": 4.24, "binding_within_the_cluster_lifted_off_and_frozen_eV": 14.13, "binding_of_that_frozen_cluster_to_the_slab_eV": 12.8, "distance_to_its_periodic_image_ang": 7.6, "atoms_from_its_middle_ang": ["Ru 1.20 1.21 -0.38", "Ru -1.20 -1.23 -0.34", "Ru 1.20 -1.23 -0.34", "Ru -1.20 1.21 -0.38", "Ru 0.00 0.03 1.46"], "nearest_slab_atoms_ang": ["Ir -1.40 -0.03 -2.53", "Ir 1.40 -0.03 -2.53", "Ir 0.00 2.38 -2.40", "Ir 0.00 -2.38 -2.39", "Ir -2.73 2.35 -2.39", "Ir 2.73 2.35 -2.39", "Ir 2.71 -2.37 -2.38", "Ir -2.71 -2.37 -2.38"]}}, "lone_adatom": {"binding_against_the_free_atom_eV": {"r²SCAN+rVV10": 4.95, "RPBE": 4.3, "PBEsol": 5.67}, "in_r²SCAN+rVV10": {"each_atom's_nearest_in_the_slab_ang": ["Ir 2.47, Ir 2.47, Ir 2.47"], "heights_over_the_clean_slab's_highest_atom_but_H_ang": [1.89], "largest_move_of_a_slab_atom_but_H_ang": 0.1, "bader_charge_e": 0.34, "atoms'_Hirshfeld_moments_muB": [2.3], "moment_of_the_cell_muB": 3.0, "work_function_eV": 4.84}}, "free_atom's_unpaired_electrons": {"r²SCAN+rVV10": 4.0, "RPBE": 4.0, "PBEsol": 4.0}, "bulk_metal_cohesive_energy_eV": {"r²SCAN+rVV10": 6.67, "RPBE": 5.98, "PBEsol": 7.77}, "clean_slab_in_r²SCAN+rVV10": {"work_function_eV": 5.57}, "other_runs": "Those of the lone adatom, the clean slab and the other references are in this pair's record of two atoms, and each smaller cluster's in its own.", "run_times": ["search for a cluster's structures on the learned potential PET-MAD-S v1.6.0 (69 atoms): 764 s on 8 vCPUs (AMD EPYC).", "search for a cluster's structures on the learned potential PET-OMat-S v1.0.0 (69 atoms): 293 s on 8 vCPUs (AMD EPYC).", "r²SCAN+rVV10 points of a first look at a cluster (first steps chosen on PET-MAD-S v1.6.0, corrected to them), in the DFT code, 14 runs (69 atoms): 266 to 1,674 s each on 8 vCPUs (AMD EPYC, Intel Xeon).", "r²SCAN+rVV10 points of a first look at a cluster (first steps chosen on PET-OMat-S v1.0.0, corrected to them), in the DFT code, 8 runs (69 atoms): 213 to 599 s each on 8 vCPUs (AMD EPYC, Intel Xeon).", "r²SCAN+rVV10 points that relax a cluster (first steps chosen on PET-OMat-S v1.0.0, corrected to them), in the DFT code (69 atoms): 2,299 s on 8 vCPUs (Intel Xeon).", "r²SCAN+rVV10 points that relax a cluster, with the search for lower states (first steps chosen on PET-OMat-S v1.0.0, corrected to them), in the DFT code, 2 runs (69 atoms): 1,708 to 4,440 s each on 16 vCPUs (AMD EPYC, Intel Xeon).", "r²SCAN+rVV10 points that relax a cluster, with the search for lower states (first steps chosen on PET-MAD-S v1.6.0, corrected to them), in the DFT code (69 atoms): 4,853 s on 16 vCPUs (AMD EPYC).", "RPBE points that relax a cluster, with the search for lower states (first steps chosen on PET-MAD-S v1.6.0, corrected to them), in the DFT code (69 atoms): 1,127 s on 16 vCPUs (AMD EPYC).", "PBEsol points that relax a cluster, with the search for lower states (first steps chosen on PET-MAD-S v1.6.0, corrected to them), in the DFT code (69 atoms): 504 s on 16 vCPUs (AMD EPYC).", "r²SCAN+rVV10 single points of a cluster lifted off its slab, with the search for lower states, in the DFT code, 2 runs (5 atoms): 1,202 to 1,336 s each on 8 vCPUs (Intel Xeon).", "RPBE points that relax a cluster, with the search for lower states (first steps chosen on PET-OMat-S v1.0.0, corrected to them), in the DFT code (69 atoms): 447 s on 16 vCPUs (AMD EPYC).", "PBEsol points that relax a cluster, with the search for lower states (first steps chosen on PET-OMat-S v1.0.0, corrected to them), in the DFT code (69 atoms): 861 s on 16 vCPUs (Intel Xeon)."]}